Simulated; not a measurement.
{"material": "P6₃/mmc Tl(10-10) on F-43m AlP(110)", "family": "metals on semiconductors and insulators", "design": {"substrate": "AlP", "film": "Tl", "fit": 1}, "method": "One abrupt interface between two stoichiometric slabs in vacuum, at 0 K, with the film strained to the substrate. Indices are on the axes of each space group's standard setting. Each crystal was relaxed beforehand in r²SCAN+rVV10 in VASP. The learned potential PET-MAD ranked its faces and endings, and with D3 chose the arrangement, and but for magnetic metals and some other magnets set the film's thinning and inner displacements and each slab's far face, which DFT holds as they are. r²SCAN+rVV10 in our DFT code (PAW, 480 eV, dipole correction) relaxed up to 6 Å on each side of the interface, and the same atoms of each slab alone, for up to three pairs of endings. The values are those of the pair with the highest work of separation less the cost of its two cuts, which is the potential's less what the bare slabs gain in DFT. Band edges are those of the unstrained bulk crystals in HSE06, plus any spin–orbit shift from r²SCAN in VASP, lined up by the atoms' potentials in each slab's middle, and followed to the interface along any field there.", "check_against_measurements": {"summary": "The barriers were compared with published measurements on 249 pairs, whatever face was measured and with a pair's two barriers related by its measured gap, and were 0.45 eV off for electrons and 0.53 for holes (root mean square), with the largest misses on wide gaps. Their differences between two substrates under one metal beat predicting none, though for electrons only narrowly without the gaps of over 5 eV, but those between two metals on one substrate didn't: they were 0.44 eV off against 0.38, though 70% of those measured at 0.2 eV or more had the right sign. The works were compared with those of 62 pairs, mostly from liquid drops on ceramics or glass and then raised by 28% (the median by which the solid metals' calculated surface energies exceed their liquids' measured surface tensions), and were 0.76 J/m² too high on average, most of all on nitrides, SiC and diamond, and their differences were worse than predicting none (1.04 against 0.54 J/m²). The dipole is unchecked. Where two metals' barriers were calculated to differ by 0.65 eV or more, the measured difference was typically a third of that, so a ranking of metals is the calculation's, and may not hold in real contacts. The 25 electron barriers that were calculated at 0.6 eV or less, with 1.5 eV or more for holes, were 0.5 eV too low on average. About a fifth of the library was added after this comparison: most of its magnets, ordered alloys and semimetals, every crystal of over 24 atoms, and those with Pr, Nd or a noble gas. Eleven electron barriers with those metals, seven of them Cr's, were then 0.77 eV off, or 0.43 without Cr on BN, which was 2.2 eV too low. Three more were stopped unfinished.", "properties": {"electron barrier": {"bar": "missed, with an error in a change of substrate of 0.63 eV, against a bar of 0.40 and 1.31 for predicting no change", "least_change_taken_as_resolved": "0.65 eV"}, "hole barrier": {"bar": "missed, with an error in a change of substrate of 0.80 eV, against a bar of 0.40 and 1.71 for predicting no change", "least_change_taken_as_resolved": "0.8 eV"}}, "failed": {"a barrier's change between two metals on one substrate": "an error of 0.44 eV, against a bar of 0.40 and 0.38 for predicting no change", "work of separation": "an error in a change of 1.04 J/m², against a bar of 0.45 and 0.54 for predicting no change"}}, "known_limit": "Against measurements of liquid metals on crystals with a gap, this method's works of separation did worse than predicting no change. They are those of ideal, clean faces, and can be many times the measured ones, above all on diamond, SiC and nitrides. Our DFT code often warns that a k-mesh, which is shifted off Γ, lacks the crystal's symmetry. For 107 bulk crystals with that warning, the HSE06 gaps were within 0.1 eV of VASP's. Its effect on the slabs is untested.", "warnings": ["Nothing tests how far the two crystals would react in time, or whether this interface could be grown. Other faces, endings or oxygen contents can give very different values."], "caution": "Some of these results are doubtful; see the notes after them.", "substrate": {"formula": "AlP", "space_group": "F-43m", "lattice_lengths_A": [5.464, 5.464, 5.464], "face": "(110)", "cells_in_the_ending": 1, "outer_planes_before_relaxing": "AlP, AlP at 1.9 Å", "on_the_relaxed_bare_face": "each element's outermost atom lies at a depth of 0.0 Å for P and 0.6 Å for Al", "hse06_gap_eV": 2.27, "r2scan_rvv10_gap_without_spin_orbit_coupling_eV": 1.86, "spin_orbit_coupling_included": false, "bare_ionisation_energy_eV": 6.29, "bare_electron_affinity_eV": 4.02}, "film": {"formula": "Tl", "space_group": "P6_3/mmc", "lattice_lengths_A": [3.499, 3.499, 5.533], "face": "(10-10)", "cells_in_the_ending": 1, "outer_planes_before_relaxing": "Tl, Tl at 1.0 Å", "note": "The lattice lengths are the unstrained crystal's, and the bare levels the strained film's.", "bare_work_function_eV": 3.68}, "fit": "8 cells of Tl(10-10) on 7 of AlP(110), with [1-21-1] along [1-1-4], in 147.8 Å² and 204 atoms; the film is strained by −1.2% and −3.4% in the plane and +4.4% along its normal", "values": {"electron_barrier_eV": 0.78, "hole_barrier_eV": 1.49, "work_of_separation_J_per_m2": 0.58, "shortest_distance_across_A": 2.79, "interface_dipole_eV": -1.12}, "standard_errors": {}, "definitions": {"electron_barrier_eV": "The substrate's conduction edge less the Fermi level.", "hole_barrier_eV": "The Fermi level less the substrate's valence edge.", "work_of_separation_J_per_m2": "The energy to part the interface into two relaxed slabs, with the film still strained.", "shortest_distance_across_A": "The shortest distance between an atom of the substrate and one of the film.", "interface_dipole_eV": "How far joining raises the film's levels against the substrate's, from where a common vacuum level puts them."}, "search": ["the learned potential PET-MAD, with D3's dispersion, relaxed 32 placings, and has a work of separation of 0.62 J/m² for this one", "AlP ends, before relaxing and in one cell of its face, in AlP, AlP at 1.9 Å", "Tl ends, before relaxing and in one cell of its face, in Tl, Tl at 1.0 Å"], "other_endings": [], "bonding": "shortest distance across 2.79 Å (Tl–P, the film's atom first); contacts within 1.17 times their covalent radii and 0.7 Å of both atoms' shortest: Tl–P 2.7 per nm² at 2.79–2.94 Å, Tl–Al 4.7 per nm² at 2.81–3.07 Å", "structure": {"cell_A": [[3.863, 10.927, 0.0], [-11.59, 5.464, 0.0], [0.0, 0.0, 44.8]], "symbols": "Al P Al P Al P Al P Al P Al P Al P Al P Al P Al P Al P Al P Al P Al P Al P Al P Al P Al P Al P Al P Al P Al P Al P Al P Al P Al P Al P Al P Al P Al P Al P Al P Al P Al P Al P Al P Al P Al P Al P Al P Al P Al P Al P Al P Al P Al P Al P Al P Al P Al P Al P Al P Al P Al P Al P Al P Al P Al P Al P Al P Al P Al P Al P Al P Al P Al P Al P Al P Al P Al P Tl Tl Tl Tl Tl Tl Tl Tl Tl Tl Tl Tl Tl Tl Tl Tl Tl Tl Tl Tl Tl Tl Tl Tl Tl Tl Tl Tl Tl Tl Tl Tl Tl Tl Tl Tl Tl Tl Tl Tl Tl Tl Tl Tl Tl Tl Tl Tl Tl Tl Tl Tl Tl Tl Tl Tl Tl Tl Tl Tl Tl Tl Tl Tl", "substrate_atoms": 140, "positions_from_the_learned_potential_A": [[-5.8, 7.79, 7.76], [-7.73, 6.69, 7.15], [-7.73, 5.47, 9.18], [-5.8, 9.56, 9.27], [-5.79, 8.18, 11.21], [-7.73, 6.81, 11.17], [-7.73, 5.46, 13.12], [-5.8, 9.56, 13.12], [-5.8, 8.2, 15.05], [-7.73, 6.83, 15.05], [-7.73, 5.46, 16.98], [-5.8, 9.56, 16.98], [-5.8, 8.2, 18.91], [-7.73, 6.83, 18.91], [-7.73, 5.44, 20.81], [-5.78, 9.57, 20.85], [-5.79, 8.19, 22.77], [-7.73, 6.84, 22.71], [-7.76, 5.39, 24.54], [-5.79, 9.42, 24.79], [-5.8, 13.25, 7.76], [-7.73, 12.15, 7.15], [-7.73, 10.93, 9.18], [-5.8, 15.03, 9.27], [-5.79, 13.64, 11.21], [-7.73, 12.27, 11.17], [-7.73, 10.93, 13.12], [-5.8, 15.02, 13.12], [-5.8, 13.66, 15.05], [-7.73, 12.29, 15.05], [-7.73, 10.93, 16.98], [-5.8, 15.02, 16.98], [-5.8, 13.66, 18.91], [-7.73, 12.29, 18.91], [-7.71, 10.93, 20.83], [-5.8, 15.0, 20.87], [-5.8, 13.68, 22.85], [-7.72, 12.29, 22.79], [-7.74, 10.67, 24.49], [-5.81, 14.99, 24.85], [-1.94, 7.79, 7.76], [-3.87, 6.69, 7.15], [-3.86, 5.47, 9.18], [-1.93, 9.56, 9.27], [-1.93, 8.18, 11.21], [-3.86, 6.81, 11.17], [-3.86, 5.46, 13.12], [-1.93, 9.56, 13.12], [-1.93, 8.2, 15.05], [-3.86, 6.83, 15.05], [-3.86, 5.46, 16.98], [-1.93, 9.56, 16.98], [-1.93, 8.2, 18.91], [-3.86, 6.83, 18.91], [-3.87, 5.45, 20.81], [-1.93, 9.56, 20.85], [-1.9, 8.19, 22.77], [-3.84, 6.84, 22.74], [-3.86, 5.33, 24.52], [-1.92, 9.45, 24.77], [-1.94, 13.25, 7.76], [-3.87, 12.15, 7.15], [-3.86, 10.93, 9.18], [-5.8, 4.1, 9.27], [-1.93, 13.64, 11.21], [-3.86, 12.27, 11.17], [-3.86, 10.93, 13.12], [-5.8, 4.1, 13.12], [-1.93, 13.66, 15.05], [-3.86, 12.29, 15.05], [-3.86, 10.93, 16.98], [-5.8, 4.1, 16.98], [-1.93, 13.66, 18.91], [-3.86, 12.29, 18.91], [-3.86, 10.94, 20.84], [-5.8, 4.09, 20.87], [-5.8, 2.77, 22.85], [-3.87, 12.33, 22.8], [-3.87, 10.72, 24.49], [-5.82, 4.09, 24.84], [-9.66, 7.79, 7.76], [-0.0, 1.22, 7.15], [-0.0, 0.0, 9.18], [-9.66, 9.56, 9.27], [-9.66, 8.18, 11.21], [0.0, 1.34, 11.17], [0.0, 0.0, 13.12], [-9.66, 9.56, 13.12], [-9.66, 8.2, 15.05], [-0.0, 1.37, 15.05], [0.0, 0.0, 16.98], [-9.66, 9.56, 16.98], [-9.66, 8.2, 18.91], [-0.0, 1.37, 18.91], [-7.73, 16.36, 20.79], [-9.65, 9.57, 20.84], [-9.67, 8.2, 22.75], [-0.01, 1.37, 22.69], [-7.76, 16.22, 24.44], [-9.67, 9.36, 24.8], [1.93, 7.79, 7.76], [-0.0, 6.69, 7.15], [-0.0, 5.47, 9.18], [1.93, 9.56, 9.27], [1.93, 8.18, 11.21], [0.0, 6.81, 11.17], [-0.0, 5.46, 13.12], [1.93, 9.56, 13.12], [1.93, 8.2, 15.05], [-0.0, 6.83, 15.05], [-0.0, 5.46, 16.98], [1.93, 9.56, 16.98], [1.93, 8.2, 18.91], [-0.0, 6.83, 18.91], [0.0, 5.45, 20.81], [1.92, 9.55, 20.85], [1.93, 8.16, 22.77], [0.01, 6.8, 22.75], [0.05, 5.32, 24.58], [1.9, 9.47, 24.71], [-1.94, 2.33, 7.76], [-0.0, 12.15, 7.15], [-0.0, 10.93, 9.18], [-1.93, 4.1, 9.27], [-1.93, 2.72, 11.21], [0.0, 12.27, 11.17], [-0.0, 10.93, 13.12], [-1.93, 4.1, 13.12], [-1.93, 2.73, 15.05], [-0.0, 12.29, 15.05], [-0.0, 10.93, 16.98], [-1.93, 4.1, 16.98], [-1.93, 2.73, 18.91], [-0.0, 12.29, 18.91], [-0.01, 10.93, 20.84], [-1.94, 4.1, 20.82], [-1.95, 2.71, 22.72], [-0.03, 12.3, 22.79], [-0.0, 10.84, 24.65], [-1.91, 4.02, 24.68], [-6.63, 13.62, 37.65], [-8.07, 4.73, 36.49], [-6.39, 11.91, 34.51], [-3.97, 13.96, 33.34], [-6.98, 14.54, 31.27], [-8.11, 5.25, 30.33], [-5.96, 13.69, 27.49], [-6.27, 3.65, 27.73], [-0.83, 10.88, 37.65], [-2.28, 2.0, 36.49], [-0.59, 9.18, 34.51], [1.82, 11.23, 33.34], [-1.05, 11.94, 31.23], [-2.3, 2.74, 29.94], [-0.95, 9.51, 28.19], [-1.01, 1.77, 26.32], [-6.14, 10.2, 37.65], [-3.73, 12.24, 36.49], [-5.9, 8.5, 34.51], [-3.49, 10.54, 33.34], [-6.56, 11.18, 31.26], [-4.0, 12.89, 30.21], [-5.91, 9.77, 27.85], [-3.36, 11.63, 27.15], [-0.35, 7.47, 37.65], [2.07, 9.51, 36.49], [-0.11, 5.77, 34.51], [2.31, 7.81, 33.34], [-0.39, 8.54, 31.43], [1.84, 10.55, 30.12], [-0.16, 6.88, 26.91], [2.37, 9.09, 27.45], [-5.66, 6.79, 37.65], [-3.24, 8.83, 36.49], [-5.42, 5.09, 34.51], [-3.01, 7.13, 33.34], [-5.76, 7.81, 31.5], [-3.49, 9.65, 30.1], [-5.64, 6.61, 28.62], [-3.56, 7.68, 26.42], [0.14, 4.05, 37.65], [-9.04, 11.56, 36.49], [0.37, 2.35, 34.51], [-8.8, 9.86, 33.34], [-0.04, 4.91, 31.41], [2.12, 6.81, 29.98], [0.53, 3.93, 28.14], [-8.46, 11.49, 27.11], [-5.18, 3.37, 37.65], [-2.76, 5.41, 36.49], [-1.08, 12.6, 34.51], [-2.52, 3.71, 33.34], [-5.04, 4.4, 31.26], [-2.4, 6.52, 29.86], [-0.17, 12.37, 27.09], [-2.98, 4.52, 27.44], [-10.97, 6.1, 37.65], [-8.56, 8.14, 36.49], [-6.87, 15.33, 34.51], [-8.32, 6.44, 33.34], [0.57, 1.67, 31.38], [-8.45, 8.71, 29.79], [-10.6, 5.87, 28.4], [-8.24, 7.38, 26.61]], "relaxed_positions_A": [[-5.8, 7.79, 7.76], [-7.73, 6.69, 7.15], [-7.73, 5.47, 9.18], [-5.8, 9.56, 9.27], [-5.79, 8.18, 11.21], [-7.73, 6.81, 11.17], [-7.73, 5.46, 13.12], [-5.8, 9.56, 13.12], [-5.8, 8.2, 15.05], [-7.73, 6.83, 15.05], [-7.73, 5.46, 16.98], [-5.8, 9.56, 16.98], [-5.8, 8.2, 18.91], [-7.73, 6.83, 18.91], [-7.72, 5.44, 20.82], [-5.78, 9.56, 20.86], [-5.78, 8.19, 22.81], [-7.71, 6.84, 22.73], [-7.74, 5.4, 24.58], [-5.76, 9.43, 24.83], [-5.8, 13.25, 7.76], [-7.73, 12.15, 7.15], [-7.73, 10.93, 9.18], [-5.8, 15.03, 9.27], [-5.79, 13.64, 11.21], [-7.73, 12.27, 11.17], [-7.73, 10.93, 13.12], [-5.8, 15.02, 13.12], [-5.8, 13.66, 15.05], [-7.73, 12.29, 15.05], [-7.73, 10.93, 16.98], [-5.8, 15.02, 16.98], [-5.8, 13.66, 18.91], [-7.73, 12.29, 18.91], [-7.7, 10.93, 20.85], [-5.79, 14.99, 20.87], [-5.79, 13.69, 22.88], [-7.7, 12.29, 22.81], [-7.71, 10.69, 24.53], [-5.8, 15.01, 24.86], [-1.94, 7.79, 7.76], [-3.87, 6.69, 7.15], [-3.86, 5.47, 9.18], [-1.93, 9.56, 9.27], [-1.93, 8.18, 11.21], [-3.86, 6.81, 11.17], [-3.86, 5.46, 13.12], [-1.93, 9.56, 13.12], [-1.93, 8.2, 15.05], [-3.86, 6.83, 15.05], [-3.86, 5.46, 16.98], [-1.93, 9.56, 16.98], [-1.93, 8.2, 18.91], [-3.86, 6.83, 18.91], [-3.87, 5.46, 20.83], [-1.93, 9.55, 20.85], [-1.89, 8.19, 22.8], [-3.83, 6.84, 22.76], [-3.85, 5.37, 24.6], [-1.89, 9.46, 24.78], [-1.94, 13.25, 7.76], [-3.87, 12.15, 7.15], [-3.86, 10.93, 9.18], [-5.8, 4.1, 9.27], [-1.93, 13.64, 11.21], [-3.86, 12.27, 11.17], [-3.86, 10.93, 13.12], [-5.8, 4.1, 13.12], [-1.93, 13.66, 15.05], [-3.86, 12.29, 15.05], [-3.86, 10.93, 16.98], [-5.8, 4.1, 16.98], [-1.93, 13.66, 18.91], [-3.86, 12.29, 18.91], [-3.85, 10.94, 20.86], [-5.79, 4.08, 20.87], [-5.79, 2.78, 22.88], [-3.86, 12.32, 22.81], [-3.84, 10.76, 24.57], [-5.81, 4.1, 24.87], [-9.66, 7.79, 7.76], [-0.0, 1.22, 7.15], [-0.0, 0.0, 9.18], [-9.66, 9.56, 9.27], [-9.66, 8.18, 11.21], [0.0, 1.34, 11.17], [0.0, 0.0, 13.12], [-9.66, 9.56, 13.12], [-9.66, 8.2, 15.05], [0.0, 1.37, 15.05], [0.0, 0.0, 16.98], [-9.66, 9.56, 16.98], [-9.66, 8.2, 18.91], [0.0, 1.37, 18.91], [-7.72, 16.36, 20.81], [-9.64, 9.57, 20.83], [-9.65, 8.19, 22.75], [0.01, 1.37, 22.7], [-7.73, 16.28, 24.51], [-9.64, 9.37, 24.79], [1.93, 7.79, 7.76], [-0.0, 6.69, 7.15], [-0.0, 5.47, 9.18], [1.93, 9.56, 9.27], [1.93, 8.18, 11.21], [0.0, 6.81, 11.17], [0.0, 5.46, 13.12], [1.93, 9.56, 13.12], [1.93, 8.2, 15.05], [0.0, 6.83, 15.05], [0.0, 5.46, 16.98], [1.93, 9.56, 16.98], [1.93, 8.2, 18.91], [0.0, 6.83, 18.91], [0.01, 5.46, 20.84], [1.93, 9.54, 20.86], [1.94, 8.16, 22.79], [0.02, 6.79, 22.78], [0.06, 5.33, 24.64], [1.94, 9.5, 24.73], [-1.94, 2.33, 7.76], [-0.0, 12.15, 7.15], [-0.0, 10.93, 9.18], [-1.93, 4.1, 9.27], [-1.93, 2.72, 11.21], [0.0, 12.27, 11.17], [0.0, 10.93, 13.12], [-1.93, 4.1, 13.12], [-1.93, 2.73, 15.05], [0.0, 12.29, 15.05], [0.0, 10.93, 16.98], [-1.93, 4.1, 16.98], [-1.93, 2.73, 18.91], [0.0, 12.29, 18.91], [-0.01, 10.93, 20.85], [-1.93, 4.1, 20.82], [-1.94, 2.71, 22.72], [-0.02, 12.3, 22.8], [0.02, 10.84, 24.66], [-1.9, 4.02, 24.66], [-6.71, 14.08, 37.59], [-8.15, 5.19, 36.43], [-6.47, 12.38, 34.45], [-4.05, 14.42, 33.28], [-6.86, 14.37, 31.28], [-8.15, 5.29, 30.32], [-6.07, 13.74, 27.51], [-6.13, 3.69, 27.78], [-0.91, 11.35, 37.59], [-2.36, 2.46, 36.43], [-0.67, 9.65, 34.45], [1.74, 11.69, 33.28], [-1.02, 11.86, 31.24], [-2.38, 2.66, 29.9], [-0.94, 9.5, 28.26], [-1.12, 1.82, 26.35], [-6.22, 10.66, 37.59], [-3.81, 12.7, 36.43], [-5.99, 8.96, 34.45], [-3.57, 11.01, 33.28], [-6.49, 11.11, 31.21], [-3.91, 12.92, 30.21], [-5.97, 9.88, 27.85], [-3.45, 11.77, 27.17], [-0.43, 7.93, 37.59], [1.99, 9.97, 36.43], [-0.19, 6.23, 34.45], [2.22, 8.27, 33.28], [-0.49, 8.57, 31.44], [1.99, 10.45, 30.24], [-0.23, 6.85, 26.99], [2.28, 9.13, 27.47], [-5.74, 7.25, 37.59], [-3.33, 9.29, 36.43], [-5.5, 5.55, 34.45], [-3.09, 7.59, 33.28], [-5.78, 7.74, 31.53], [-3.53, 9.64, 30.02], [-5.71, 6.7, 28.6], [-3.52, 7.75, 26.5], [0.05, 4.52, 37.59], [-9.12, 12.02, 36.43], [0.29, 2.82, 34.45], [-8.88, 10.32, 33.28], [-0.07, 4.8, 31.38], [2.01, 6.89, 30.04], [0.46, 3.89, 28.23], [-8.63, 11.43, 27.18], [-5.26, 3.83, 37.59], [-2.84, 5.88, 36.43], [-1.16, 13.06, 34.45], [-2.6, 4.18, 33.28], [-5.09, 4.34, 31.27], [-2.51, 6.47, 29.99], [-0.2, 12.33, 27.15], [-2.91, 4.58, 27.46], [-11.05, 6.57, 37.59], [-8.64, 8.61, 36.43], [-6.95, 15.79, 34.45], [-8.4, 6.91, 33.28], [0.55, 1.61, 31.4], [-8.47, 8.75, 29.8], [-10.64, 5.92, 28.37], [-8.32, 7.45, 26.6]], "largest_force_eV_per_A": 0.045}, "notes_on_the_results": {"warnings": ["The joined cell has rearranged, moving an atom of Tl in Tl by 2.0 Å, and another search could end elsewhere.", "In the joined cell, through much of the slab of Tl, some distances between neighbours have changed by about 0.5 Å beyond any strain, so it may no longer have the structure that is named."]}, "run_times": ["structure search with the learned potential PET-MAD and D3 (204 atoms): 582 s on 16 vCPUs (AMD EPYC).", "r²SCAN+rVV10 potentials and edges of a bulk crystal in our DFT code (2 atoms): 12 s on 16 vCPUs (AMD EPYC).", "HSE06 band edges of a bulk crystal in our DFT code (2 atoms): 4 s on 16 vCPUs (AMD EPYC).", "r²SCAN+rVV10 relaxation of a slab in our DFT code, 3 runs (64 to 204 atoms): 45 to 534 s each on 16 vCPUs (AMD EPYC).", "r²SCAN+rVV10 single point of a slab in our DFT code (204 atoms): 221 s on 60 vCPUs (AMD EPYC).", "r²SCAN+rVV10 single point of a slab in our DFT code, 2 runs (64 to 140 atoms): 190 to 222 s each on 16 vCPUs (AMD EPYC, Intel Xeon)."]}